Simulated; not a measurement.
{"title": "Diffusion of Ru through Ni₂Si, as an interstitial", "series": ["Guests in Ni₂Si, between the sites", "Ru in silicides, between the sites"], "method": "Plane-wave PAW DFT in our DFT code, in a neutral periodic cell of the ideal crystal, of fixed size, at 0 K, with no zero-point energy or spin–orbit coupling. The learned potential PET-OMat-S 1.0 proposed starting structures, and gives none of the values. r²SCAN relaxed them with quicker settings: a 2×2×2 k-mesh, a smearing of 0.2 eV, coarser grids, larger cores for a host's late metals, and plane waves that fade out around 390 eV. r²SCAN's energies are single points at those structures, on a 7×7×6 mesh (interpolated from a coarser one) with that cutoff at 510 eV and a search for lower electronic and magnetic states, and are extrapolated from a smearing of 0.1 eV to none. PBEsol, RPBE and optB86b-vdW gave single points on the coarse mesh, with spin only where r²SCAN has moments and with those structures stretched to each one's own lattice, and take r²SCAN's correction for the mesh.", "search": "The potential found 25 forms and tried 135 paths between them. r²SCAN then made 32 relaxations, screened the saddles that could matter by single points, and made 21 climbing-image elastic bands, from bent starts. No saddle's vibrations were calculated. The search lets the guest push out a host atom that stays near, but adds no other defect to the ideal crystal. This is diffusion through the perfect lattice, while in a real film grain boundaries are often much faster.", "definitions": "The migration barrier is the highest saddle of the lowest path found on which the guest can travel without end, over the defect's lowest form. The highest saddle over the guest's own element is the solution energy plus the barrier. The guest comes from hexagonal close-packed Ru. A relaxation volume is by how much the defect would swell the crystal at a fixed shape (which the bulk modulus also assumes), and directions are on the conventional cell's three axes.", "known_errors": "Interstitials' barriers in compounds haven't been checked against measurements. In tests, a final mesh 1.6 times as dense moved 9 barriers by 0.01 eV on average (0.4% of their size, and 0.03 eV at most), and 21 vacancies' formation energies by 0.03 eV on average (1.4% of their size, and 0.13 eV at most). Cells of twice the size moved 14 barriers by 0.09 eV on average (3.0% of their size, and 0.39 eV at most), and 12 vacancies' formation energies by 0.07 eV on average (2.3% of their size, and 0.29 eV at most). VASP in our DFT code's place moved 7 barriers by 0.01 eV on average (0.3% of their size, and 0.02 eV at most), and 4 vacancies' formation energies by 0.01 eV on average (0.3% of their size, and 0.02 eV at most). The search can miss a lower path or form. Of 53 routes that a test searched again, twice as hard and with other potentials, 4 ended with a saddle or a resting form over 0.1 eV lower, and 2 with one that much higher, by up to 23% of the barrier. ", "host": {"name": "Ni₂Si", "structure": "Co₂Si type", "space_group": "Pnma (62)", "r²SCAN lattice constants, Å": [4.93, 3.698, 7.01], "r²SCAN bulk modulus, GPa": 219, "supercell": "96 sites, at least 10.19 Å from their images", "formation energy, eV per atom": {"r²SCAN": -0.53, "PBEsol": -0.62, "RPBE": -0.51, "optB86b-vdW": -0.54}, "r²SCAN mean Bader charges, e": {"Ni": -0.28, "Si": 0.56}, "r²SCAN chemical potentials, in eV from the pure elements'": {"Ni-rich": {"Ni": 0.0, "Si": -1.58}, "Si-rich": {"Ni": -0.79, "Si": 0.0}}}, "values": {"migration barrier, eV": {"r²SCAN": 1.93, "PBEsol": 1.93, "RPBE": 1.67, "optB86b-vdW": 1.78}, "solution energy, eV": {"r²SCAN": 3.13, "PBEsol": 3.25, "RPBE": 2.76, "optB86b-vdW": 2.97}, "highest saddle over the guest's own element, eV": {"r²SCAN": 5.06, "PBEsol": 5.18, "RPBE": 4.42, "optB86b-vdW": 4.75}, "directions": "That barrier is for travel along [0 1 0] or any equivalent.", "agreement": "r²SCAN, PBEsol, RPBE and optB86b-vdW put the migration barrier from 1.67 to 1.93 eV, a spread of 13% of r²SCAN's value."}, "rates": {"about": "Each is log₁₀ of a rate in s⁻¹, as ν exp(−E/kT) with that functional's energy. ν is 2.2 THz, the frequency in a sine-shaped well of the limiting hop's r²SCAN height, length and mass. That leaves out the entropy and the number of equivalent hops, which can add two or more decades, and an error of 0.1 eV is 0.75 decades at 400 °C.", "one interstitial's passages over the highest saddle": {"100 °C": {"r²SCAN": -13.7, "PBEsol": -13.7, "RPBE": -10.2, "optB86b-vdW": -11.7}, "400 °C": {"r²SCAN": -2.1, "PBEsol": -2.1, "RPBE": -0.1, "optB86b-vdW": -1.0}, "800 °C": {"r²SCAN": 3.3, "PBEsol": 3.3, "RPBE": 4.5, "optB86b-vdW": 4.0}}}, "the lowest form, in r²SCAN": {"form": "The guest is on a site of Ni, 0.18 Å from its centre. Empty or shared site: Ni (3.3 Å from the guest). An atom of Ni (2.7 Å from the guest) lies off the sites, 2.06 Å from an atom of Si. An atom of Ni (3.9 Å from the guest) lies off the sites, 2.05 Å from an atom of Si.", "guest's nearest atoms' distances, Å": {"Si": [2.37, 2.4, 2.5, 2.55, 2.56], "Ni": [2.64, 2.66, 2.66, 2.66, 2.67, 2.75, 2.75, 2.76, 2.77]}, "guest's Bader charge, e": -0.47, "guest's Bader volume, Å³": 14.8, "guest's moment, μB": 0.0, "relaxation volume, Å³": 21.4, "atoms around the guest (x y z from it, Å)": "Si 1.39 -1.87 -0.43; Si 1.41 1.85 -0.60; Si -1.28 -0.17 -2.13; Si -1.20 1.85 1.29; Si -1.22 -1.81 1.35; Ni -2.54 0.01 0.74; Ni -1.63 1.87 -0.96; Ni -0.67 0.04 2.58; Ni 2.51 0.01 0.88; Ni -1.59 -1.96 -0.88; Ni 0.48 0.80 -2.59; Ni 1.05 1.85 1.75; Ni 2.25 -0.14 -1.60; Ni 1.04 -1.80 1.83; Ni 0.43 -1.78 -2.63; Si 1.55 0.03 3.07"}, "the highest saddle, in r²SCAN": {"on a hop in which": "an atom of Ni moves 2.78 Å, an atom of Ni moves 2.72 Å, the guest moves 2.71 Å and an atom of Ni moves 1.31 Å", "guest's nearest atoms' distances, Å": {"Si": [2.17, 2.33, 2.44], "Ni": [2.24, 2.34, 2.34, 2.77, 2.77, 2.78]}, "guest's Bader charge, e": -0.87, "guest's Bader volume, Å³": 15.4, "guest's moment, μB": 0.0, "relaxation volume, Å³": 24.7, "atoms around the guest (x y z from it, Å)": "Si 1.99 -0.86 0.10; Ni -1.96 -0.95 0.50; Si -1.11 -0.58 -1.97; Ni 0.11 1.58 -1.73; Ni 1.10 1.47 1.46; Si -1.45 1.11 1.62; Ni 0.11 -2.46 -1.26; Ni 1.51 -0.60 -2.24; Ni -2.41 1.19 -0.71; Ni 0.73 -2.48 1.19; Ni -0.36 -0.70 2.80; Ni 2.56 1.24 -0.64; Ni -0.89 2.93 0.37; Ni 2.18 -0.66 2.36; Si 1.35 3.08 -0.10; Si -1.51 -2.61 1.76"}, "path": {"about": "Energies here are r²SCAN's with the quicker settings, over form A, which is the lowest with the final ones. These hops can be repeated without end, and each round advances the guest by 3.7 Å along [0 1 0] on average.", "forms": {"A": {"energy, eV": 0.0, "form": "The guest is on a site of Ni, 0.18 Å from its centre. Empty or shared site: Ni (3.3 Å from the guest). An atom of Ni (2.7 Å from the guest) lies off the sites, 2.06 Å from an atom of Si. An atom of Ni (3.9 Å from the guest) lies off the sites, 2.05 Å from an atom of Si."}, "B": {"energy, eV": 0.07, "form": "The guest is on a site of Ni, 0.04 Å from its centre. Empty or shared site: Ni (2.5 Å from the guest). An atom of Ni (2.5 Å from the guest) lies off the sites, 2.14 Å from an atom of Ni. An atom of Ni (2.8 Å from the guest) lies off the sites, 2.05 Å from an atom of Si."}, "C": {"energy, eV": 0.1, "form": "The guest is on a site of Ni, 0.08 Å from its centre. Empty or shared sites: Ni (3.4 Å from the guest), Ni (5.7 Å from the guest). An atom of Ni (2.6 Å from the guest) lies off the sites, 2.09 Å from an atom of Si. An atom of Ni (4.4 Å from the guest) lies off the sites, 2.13 Å from an atom of Ni. An atom of Ni (6.0 Å from the guest) lies off the sites, 2.14 Å from an atom of Si."}, "D": {"energy, eV": 0.14, "form": "The guest is on a site of Ni, 0.06 Å from its centre. Empty or shared sites: Ni (2.5 Å from the guest), Ni (2.6 Å from the guest). An atom of Ni (2.6 Å from the guest) lies off the sites, 2.12 Å from an atom of Si. An atom of Ni (2.7 Å from the guest) lies off the sites, 2.18 Å from an atom of Ni. An atom of Ni (2.9 Å from the guest) lies off the sites, 2.1 Å from an atom of Si."}, "E": {"energy, eV": 0.35, "form": "The guest is on a site of Ni, 0.19 Å from its centre. Empty or shared site: Ni (2.7 Å from the guest). An atom of Ni (2.8 Å from the guest) lies off the sites, 2.06 Å from an atom of Si. An atom of Ni (2.8 Å from the guest) lies off the sites, 2.06 Å from an atom of Si."}}, "hops": [{"from": "B", "to": "C", "in which": "an atom of Ni moves 2.1 Å, an atom of Ni moves 1.93 Å, an atom of Ni moves 1.27 Å and an atom of Ni moves 1.23 Å", "top, eV": 0.56}, {"from": "C", "to": "A", "in which": "an atom of Ni moves 1.7 Å and an atom of Ni moves 1.28 Å", "top, eV": 0.65}, {"from": "A", "to": "D", "in which": "an atom of Ni moves 1.17 Å and an atom of Ni moves 1.13 Å", "top, eV": 0.33}, {"from": "D", "to": "E", "in which": "an atom of Ni moves 2.78 Å, an atom of Ni moves 2.72 Å, the guest moves 2.71 Å and an atom of Ni moves 1.31 Å", "top, eV": 1.9}, {"from": "E", "to": "D", "in which": "an atom of Ni moves 2.78 Å, an atom of Ni moves 2.72 Å, the guest moves 2.71 Å and an atom of Ni moves 1.31 Å", "top, eV": 1.9}, {"from": "D", "to": "A", "in which": "an atom of Ni moves 1.17 Å and an atom of Ni moves 1.13 Å", "top, eV": 0.33}, {"from": "A", "to": "C", "in which": "an atom of Ni moves 1.7 Å and an atom of Ni moves 1.28 Å", "top, eV": 0.65}, {"from": "C", "to": "B", "in which": "an atom of Ni moves 2.1 Å, an atom of Ni moves 1.93 Å, an atom of Ni moves 1.27 Å and an atom of Ni moves 1.23 Å", "top, eV": 0.56}]}, "run_times": ["r²SCAN relaxation of the perfect supercell, in our DFT code (96 atoms): 31 s on 16 vCPUs (AMD EPYC).", "r²SCAN single points at the full cutoff, on the fine mesh with a search for lower electronic states, and on the coarse mesh, in our DFT code, 6 runs (96 to 97 atoms): 29 to 38 s each on one H100.", "single points in PBEsol, RPBE, optB86b-vdW, in our DFT code, 2 runs (96 to 97 atoms): 16 to 28 s each on one H100.", "relaxations of a reference crystal or molecule in each functional, in our DFT code, 8 runs (1 to 12 atoms): 6 to 52 s each on 8 vCPUs (AMD EPYC).", "a search for forms and paths with the learned potential PET-OMat-S 1.0, which only proposes structures (97 atoms): 2,823 s on 8 vCPUs (AMD EPYC).", "a stretch of the search for the lowest path, which is many r²SCAN relaxations and elastic bands, in our DFT code (97 atoms): 471 s on one H100."]}